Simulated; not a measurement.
{"title": "Ordered monolayers of R–C≡CH (R = dodecyl) on bare NiAl(110)", "method": "Plane-wave PAW DFT in VASP 6.6.1, at 0 K with no vibrations. rev-vdW-DF2 relaxed the structures, and r²SCAN+rVV10, optB88-vdW and BEEF-vdW are single points on those. The three vdW-DFs use VASP's recommended PAW datasets at 500 eV, and r²SCAN+rVV10 harder ones at 600 eV. The single points have real-space projectors, a dipole correction and on a metal a finer mesh of k-points than the relaxations. Smearing is Gaussian, of 0.15 eV on a metal and otherwise 0.03, and energies are extrapolated to none. At each density, rigid molecules with extended chains were packed from random starts, the learned potential PET-MAD-S with D3 relaxed and varied the best of those, and DFT relaxed the lowest few. The free molecule is the lowest of up to four conformers, with its chain extended.", "known_errors": "This kind of calculation missed our marks against measured monolayers, each of which was compared at its measured density, or else at the one with the lowest energy per molecule. For 33 layers the change of work function was off by 0.5 to 0.6 eV (69 to 87%, by the functional), mostly too negative, which is about as poor as guessing one value. Only 8 of those were measured from a clean face, and there rev-vdW-DF2 was off by 0.4 eV (56%). The tilts of 22 were off by 23° (109%), mostly too large. The thicknesses of 13 were off by 18%, and the densities of 18 by 19%, both mostly too small. The energies are unchecked. A second, harder search of 55 random layers found a packing over 0.1 eV lower for 3 of them, by up to 0.3 eV (16%). It moved their changes of work function, which depend strongly on the packing, by about 0.14 eV (12%) on average, and by up to 1.6 eV. Finer k-points moved 16 layers' energies by at most 0.02 eV (0.3% on average). The layer is a perfect crystal with at most three molecules in its cell, on a flat face. So small a cell can space the heads unevenly, which overstates a layer's crowding. A real layer has disordered chains, domains and pinholes, and may rebuild the face, as thiolates do on Cu, Ag and Au by binding adatoms. The search started from the stated form of the head, with acidic protons free to move, so another form may be lower. No barrier to forming the layer, or to its falling apart, was calculated. The energies leave out the entropy that a gas loses on binding, and any solvent, so they don't by themselves say which density forms. ", "face": {"name": "bare NiAl(110)", "made": "The slab was cut from the bulk crystal, with 4 atomic layers. The lowest 2 are held at the bulk's places. It keeps the lattice constants of r²SCAN+rVV10, and was relaxed again in each layer's own cell."}, "molecule": {"formula": "C₁₄H₂₆", "smiles": "C#CCCCCCCCCCCCC", "R": "dodecyl"}, "equation": "R–C≡CH → RCC* + ½ H₂", "notation": "* marks what is on the face, and a negative energy is downhill from the clean face and the gas. A tilt is from the face's normal, and the thickness runs from the clean face's highest atom to each molecule's highest, both other than H, and is averaged over the cell's molecules. The change of work function is that of the vacuum level over the face, against that under the slab.", "layers": [{"molecules_per_nm²": 4.33, "area_per_molecule_Å²": 23.1, "molecules_in_the_cell": 1, "k_points": "9×9", "energy_of_the_equation_per_molecule_eV": {"rev-vdW-DF2": -2.22, "r²SCAN+rVV10": -2.44, "optB88-vdW": -2.48, "BEEF-vdW": -1.66}, "energy_per_area_in_rev-vdW-DF2_eV_per_nm²": -9.6, "change_of_work_function_eV": {"rev-vdW-DF2": -1.38, "r²SCAN+rVV10": -1.5, "optB88-vdW": -1.34, "BEEF-vdW": -1.31}, "work_function_of_the_clean_slab_eV": {"rev-vdW-DF2": 4.95, "r²SCAN+rVV10": 4.9, "optB88-vdW": 4.92, "BEEF-vdW": 4.93}, "tilt_of_each_tail_degrees": [37], "thickness_Å": 13.8, "gauche_bonds_within_the_cell's_tails": 0, "each_molecule's_bonds_to_the_face_Å": ["C–Al 1.92, C–Ni 2.04, C–Ni 2.04, C–Ni 2.15, C–Ni 2.16, C–Al 2.19"], "packings_relaxed_with_the_potential": 63, "DFT's_other_packings_above_it_eV_per_molecule": [0.25]}, {"molecules_per_nm²": 3.46, "area_per_molecule_Å²": 28.9, "molecules_in_the_cell": 2, "k_points": "4×8", "energy_of_the_equation_per_molecule_eV": {"rev-vdW-DF2": -2.08, "r²SCAN+rVV10": -2.31, "optB88-vdW": -2.35, "BEEF-vdW": -1.38}, "energy_per_area_in_rev-vdW-DF2_eV_per_nm²": -7.2, "change_of_work_function_eV": {"rev-vdW-DF2": -1.37, "r²SCAN+rVV10": -1.5, "optB88-vdW": -1.34, "BEEF-vdW": -1.31}, "work_function_of_the_clean_slab_eV": {"rev-vdW-DF2": 4.92, "r²SCAN+rVV10": 4.87, "optB88-vdW": 4.9, "BEEF-vdW": 4.91}, "tilt_of_each_tail_degrees": [54, 55], "thickness_Å": 11.0, "gauche_bonds_within_the_cell's_tails": 0, "each_molecule's_bonds_to_the_face_Å": ["C–Al 1.91, C–Ni 2.01, C–Ni 2.02, C–Ni 2.15, C–Al 2.15, C–Ni 2.30", "C–Ni 1.86, C–Ni 2.00, C–Ni 2.16, C–Al 2.24, C–Al 2.38"], "packings_relaxed_with_the_potential": 80, "DFT's_other_packings_above_it_eV_per_molecule": [0.09, 0.09]}], "between_the_densities": {"molecules_per_nm²_with_the_lowest_energy_per_molecule": {"rev-vdW-DF2": 4.33, "r²SCAN+rVV10": 4.33, "optB88-vdW": 4.33, "BEEF-vdW": 4.33}, "one_density_is_within_0.05_eV_of_the_lowest_in_every_method": true, "energy_of_each_added_molecule_eV": {"from 3.46 to 4.33 per nm²": {"rev-vdW-DF2": -2.8, "r²SCAN+rVV10": -3.0, "optB88-vdW": -3.0, "BEEF-vdW": -2.8}}, "note": "An added molecule's energy is a small difference between two layers, which magnifies their errors several times."}, "structure_of_one_layer": {"molecules_per_nm²": 4.33, "cell_Å": [[-2.857, 4.041, 0.0], [-2.857, -4.041, 0.0], [0.0, 0.0, 42.0]], "atoms_Å": ["Ni -2.86 2.02 1.00 held", "Al -4.29 0.00 1.00 held", "Ni 0.00 0.00 3.02 held", "Al -1.43 -2.02 3.02 held", "Ni -2.87 -2.06 5.09", "Al -1.43 -0.04 5.00", "Ni -2.77 -0.07 7.04", "Al -1.43 2.15 7.16", "Ni -2.86 -2.02 1.00 held", "Al -1.43 0.00 1.00 held", "Ni -2.86 0.00 3.02 held", "Al -1.43 2.02 3.02 held", "Ni -2.85 1.98 5.09", "Al -4.29 -0.04 5.05", "Ni -0.08 -0.07 7.04", "Al -1.43 -2.18 7.06", "C 1.43 -3.37 8.38", "C 1.43 -4.68 8.62", "C 1.46 -5.48 9.91", "C 2.68 -5.17 10.77", "C 2.83 -6.18 11.91", "C 4.03 -5.93 12.81", "C 4.17 -6.99 13.91", "C 5.36 -6.78 14.84", "C 5.46 -7.86 15.92", "C 6.65 -7.67 16.87", "C 6.74 -8.75 17.95", "C 7.90 -8.54 18.92", "C 7.99 -9.61 20.01", "C 9.15 -9.38 20.97", "H 0.52 -5.27 10.46", "H 1.44 -6.57 9.69", "H 3.59 -5.20 10.13", "H 2.60 -4.14 11.16", "H 1.90 -6.18 12.53", "H 2.90 -7.19 11.47", "H 4.96 -5.92 12.20", "H 3.96 -4.93 13.27", "H 3.23 -7.01 14.51", "H 4.24 -7.99 13.44", "H 6.29 -6.76 14.25", "H 5.29 -5.78 15.32", "H 5.54 -8.85 15.44", "H 4.52 -7.88 16.51", "H 6.57 -6.67 17.35", "H 7.59 -7.65 16.29", "H 6.82 -9.74 17.47", "H 5.79 -8.77 18.52", "H 8.85 -8.52 18.35", "H 7.81 -7.54 19.39", "H 8.08 -10.61 19.54", "H 7.04 -9.63 20.57", "H 10.11 -9.38 20.44", "H 9.05 -8.41 21.48", "H 9.20 -10.16 21.75"]}, "run_times": ["rev-vdW-DF2 relaxation of a molecule in VASP, with the learned potential PET-MAD-S choosing the steps (40 atoms): 304 s on 32 vCPUs (Intel Xeon).", "single points of a molecule in VASP, in rev-vdW-DF2, optB88-vdW, BEEF-vdW (40 atoms): 408 s on 32 vCPUs (AMD EPYC).", "single points of a molecule in VASP, in r²SCAN+rVV10 (40 atoms): 608 s on 32 vCPUs (AMD EPYC).", "rev-vdW-DF2 relaxation of a molecule in VASP, with the learned potential PET-MAD-S choosing the steps (2 atoms): 160 s on 8 vCPUs (AMD EPYC).", "single points of a molecule in VASP, in rev-vdW-DF2, optB88-vdW, BEEF-vdW (2 atoms): 206 s on 8 vCPUs (AMD EPYC).", "single points of a molecule in VASP, in r²SCAN+rVV10 (2 atoms): 183 s on 8 vCPUs (AMD EPYC).", "search over packings with the learned potential PET-MAD-S and D3 (55 atoms): 136 s on 16 vCPUs (Intel Xeon).", "rev-vdW-DF2 relaxation in VASP, with the learned potential PET-MAD-S choosing the steps, 6 runs (55 to 118 atoms): 740 to 3,155 s each on 32 vCPUs (AMD EPYC, Intel Xeon).", "rev-vdW-DF2 relaxation in VASP, with the learned potential PET-MAD-S choosing the steps, 6 runs (16 to 40 atoms): 409 to 1,481 s each on 16 vCPUs (AMD EPYC, Intel Xeon).", "single points in VASP, in rev-vdW-DF2, optB88-vdW, BEEF-vdW, 3 runs (55 to 118 atoms): 932 to 4,430 s each on 32 vCPUs (AMD EPYC).", "single points in VASP, in r²SCAN+rVV10, 4 runs (16 to 118 atoms): 2,711 to 10,097 s each on 32 vCPUs (AMD EPYC, Intel Xeon).", "single points in VASP, in rev-vdW-DF2, with spin, 2 runs (55 to 118 atoms): 535 to 1,043 s each on 32 vCPUs (AMD EPYC).", "single points in VASP, in rev-vdW-DF2, optB88-vdW, BEEF-vdW, 3 runs (16 to 40 atoms): 1,875 to 3,992 s each on 16 vCPUs (AMD EPYC).", "search over packings with the learned potential PET-MAD-S and D3 (118 atoms): 471 s on 32 vCPUs (Intel Xeon)."]}